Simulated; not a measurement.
{"formula": "LaPdGe2", "space_group": "Immm", "property": "plasma frequency and Fermi velocity", "method": {"name": "r²SCAN", "program": "The DFT code and BoltzTraP2 26.3.1", "known_error": "In our tests on 28 metals, its plasma frequencies missed the measured ones by 13% in the median and were mostly too high, most of all in the magnets Fe and FeSn, at 1.7 and 2.6 times the measured."}, "notes": ["BoltzTraP2 interpolated the bands from 766 irreducible k-points. The sums over the Fermi surface are at 300 K, without spin–orbit coupling. The plasma frequency is Drude's, unscreened. All electrons are taken to have one mean free path λ, which isn't calculated. Correlations that make electrons heavier are left out."], "structure": {"cell": {"a": 4.491, "b": 8.91, "c": 16.765}, "sites": [["La", "4g", 0, 0.2441, 0], ["La", "4i", 0, 0, 0.2043], ["Pd", "8l", 0, 0.2464, 0.3508], ["Ge", "4i", 0, 0, 0.4257], ["Ge", "4j", 0.5, 0, 0.0736], ["Ge", "8l", 0, 0.351, 0.1944]], "relaxed_in": "r²SCAN", "starting_structure": "a guess, made by putting other elements into another crystal's structure, and relaxing or resizing it with learned potentials"}, "values": {"plasma_frequency_eV": 3.39, "rms_fermi_velocity_1e5_m_per_s": 5.01, "resistivity_times_mean_free_path_1e-16_ohm_m2": 23.0, "lowest_plasma_frequency_eV": 2.42, "highest_plasma_frequency_eV": 3.93, "resistivity_times_mean_free_path_along_best_axis_1e-16_ohm_m2": 17.7, "resistivity_times_mean_free_path_along_worst_axis_1e-16_ohm_m2": 37.1}, "ground_state": {"method": "r²SCAN", "program": "dft", "energy_above_hull_meV_per_atom": 30, "magnetic_order": "none"}, "notes_on_the_results": {"notes": ["The plasma frequency is 3.93 eV along a, 3.64 along c and 2.42 along b, with a root mean square of 3.39. On their own k-mesh, these sums have 0.37 states per eV and atom at the Fermi level.", "The resistivity times λ is 17.7 × 10⁻¹⁶ Ω m² along a, 21.2 along c and 37.1 along b, with a harmonic mean of 23.0.", "The remaining notes are on the crystal's structure and ground state.", "The crystal lies 30 meV per atom above another structure of this formula, one built by analogy with a form of NdPdGe₂, in space group Cmcm."]}, "run_times": {"this_property": ["r²SCAN single point with band energies, 7 runs (16 atoms, 135 k-points): from 21 s (bands at 60 k-points) to 93 s (bands at 320 k-points) on 16 vCPUs, summing to 6.9 min.", "BoltzTraP2, band interpolation and Boltzmann transport, 4 runs (16 atoms): from 4 s (6 bands, 60 irreducible k-points) to 6 s (7 bands, 766 irreducible k-points) on 4 vCPUs (Intel Xeon), summing to 19 s.", "Together these used 1.9 vCPU-hours."]}}